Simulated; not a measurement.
{"formula": "Pt13Ag3", "space_group": "Amm2", "property": "Bader charges", "method": {"name": "r²SCAN, with Bader's analysis of the density", "program": "our DFT code", "known_error": "In our tests on over 100 crystals, our DFT code's and VASP's mean charges of an element differed by 0.01 e in the median, and by about 0.3 e at most, in perchlorates, where our DFT code's match a calculation with all the electrons."}, "notes": ["Sites are numbered by element in the order of the structure's list, and are given only where an element's atoms differ by 0.05 e or more.", "A Bader charge is not an oxidation state: in a salt it's usually smaller, and in an alloy it also counts how the atoms share the space.", "Our own script averages the atoms' charges, and gives any maximum of the density on a bond between two like atoms of a non-metal or metalloid to those atoms.", "Electrons between the atoms, as in an electride, count as an atom's unless the density has a maximum there.", "The values leave out spin–orbit coupling."], "values": {"mean_charges_e": {"Pt": -0.07, "Ag": 0.3}, "charges_of_unlike_sites_e": {"Pt1": -0.03, "Pt2": -0.07, "Pt3": -0.06, "Pt4": -0.01, "Pt5": -0.07, "Pt6": -0.12, "Pt7": -0.09}, "mean_basin_volumes_Å3": {"Pt": 16.0, "Ag": 13.6}}, "structure": {"cell": {"a": 7.931, "b": 7.954, "c": 7.894}, "sites": [["Pt", "2a", 0, 0, 0.0001], ["Pt", "2a", 0, 0, 0.5], ["Pt", "2b", 0.5, 0, -0.001], ["Pt", "4c", 0.2503, 0, 0.7457], ["Pt", "4d", 0, 0.245, 0.7485], ["Pt", "4e", 0.5, 0.2583, 0.2475], ["Pt", "8f", 0.2487, 0.2552, 0.4989], ["Ag", "2b", 0.5, 0, 0.492], ["Ag", "4c", 0.2507, 0, 0.2522]], "relaxed_in": "r²SCAN", "starting_structure": "a guess, made by putting other elements into a known structure and scaling its cell"}, "ground_state": {"method": "r²SCAN", "program": "our DFT code", "energy_above_hull_meV_per_atom": 42, "magnetic_order": "none"}, "run_times": {"this_property": ["Our DFT code, r²SCAN single point with Bader charges (16 atoms, 392 k-points): 44 s on 16 vCPUs (Intel Xeon)."]}}